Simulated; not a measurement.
{"material": "I4mm BaSrTi₂O₆(100) [perovskite (110)] on P-4m2 AlInP₂(112) [zincblende (110)]", "family": "junctions of semiconductors and insulators", "design": {"substrate": "AlInP2", "film": "BaSrTi2O6", "fit": 1}, "method": "One abrupt interface between two stoichiometric slabs in vacuum, at 0 K, with the film strained to the substrate. Indices are on the axes of each space group's standard setting. Each crystal was relaxed beforehand in r²SCAN+rVV10 in VASP. The learned potential PET-MAD ranked its faces and endings, and with D3 chose the arrangement, and but for magnetic metals and some other magnets set the film's thinning and inner displacements and each slab's far face, which DFT holds as they are. r²SCAN+rVV10 in our DFT code (PAW, 480 eV, dipole correction) relaxed up to 6 Å on each side of the interface, and the same atoms of each slab alone, for up to three pairs of endings. The values are those of the pair with the highest work of separation less the cost of its two cuts, which is the potential's less what the bare slabs gain in DFT. Band edges are those of the unstrained bulk crystals in HSE06, plus any spin–orbit shift from r²SCAN in VASP, lined up by the atoms' potentials in each slab's middle, and followed to the interface along any field there.", "check_against_measurements": {"summary": "The valence offsets were compared with published measurements on 103 pairs, whatever face was measured, and the conduction offsets on 40, many of them derived from measured gaps. They were 0.91 and 0.93 eV off (root mean square). Half of the valence offsets were within 0.38 eV, but 19 missed by over 1 eV, and the worst by 3.9 eV. Sorted afterwards, those with a face that is said to be made neutral by a partly filled plane, or with a warning of a field, did no better than predicting no change, and those with a gap of over 6 eV were about 1.2 eV off. The work and the dipole are unchecked. About a fifth of the library was added after this comparison: most of its magnets, ordered alloys and semimetals, every crystal of over 24 atoms, and those with Pr, Nd or a noble gas.", "properties": {"valence offset": {"bar": "missed, with a mean error in a change of 0.92 eV, against a bar of 0.35 and 1.76 for predicting no change", "least_change_taken_as_resolved": "0.95 eV"}, "conduction offset": {"bar": "missed, with a mean error in a change of 0.70 eV, against a bar of 0.35 and 1.42 for predicting no change", "least_change_taken_as_resolved": "0.95 eV"}}}, "known_limit": "Our DFT code often warns that a k-mesh, which is shifted off Γ, lacks the crystal's symmetry. For 107 bulk crystals with that warning, the HSE06 gaps were within 0.1 eV of VASP's. Its effect on the slabs is untested.", "warnings": ["AlInP₂ is a small ordered cell, which stands for a crystal whose mixed atoms are usually disordered. Its gap and band edges may differ from a random one's by a few tenths of an eV.", "BaSrTi₂O₆ is a small ordered cell, which stands for a crystal whose mixed atoms are usually disordered. Its gap and band edges may differ from a random one's by a few tenths of an eV.", "Nothing tests how far the two crystals would react in time, or whether this interface could be grown. Other faces, endings or oxygen contents can give very different values."], "caution": "Some of these results are doubtful; see the notes after them.", "substrate": {"formula": "AlInP2", "space_group": "P-4m2", "lattice_lengths_A": [4.0, 4.0, 5.688], "face": "(112)", "cells_in_the_ending": 1, "outer_planes_before_relaxing": "AlInP₂, AlInP₂ at 2.1 Å", "on_the_relaxed_bare_face": "each element's outermost atom lies at a depth of 0.0 Å for P, 0.7 Å for In and 0.7 Å for Al", "hse06_gap_eV": 2.19, "r2scan_rvv10_gap_without_spin_orbit_coupling_eV": 1.84, "spin_orbit_coupling_included": true, "bare_ionisation_energy_eV": 5.84, "bare_electron_affinity_eV": 3.65}, "film": {"formula": "BaSrTi2O6", "space_group": "I4mm", "lattice_lengths_A": [5.577, 5.577, 7.928], "face": "(100)", "cells_in_the_ending": 1, "outer_planes_before_relaxing": "O₂, BaSrTi₂O₂ at 1.4 Å, O₄ at 2.8 Å (the cut goes through a plane of O₄, and leaves it partly filled, with O₂)", "on_the_relaxed_bare_face": "each element's outermost atom lies at a depth of 0.0 Å for O, 0.9 Å for Ba, 1.1 Å for Sr and 1.1 Å for Ti", "note": "The lattice lengths are the unstrained crystal's, and the bare levels the strained film's.", "hse06_gap_eV": 3.31, "r2scan_rvv10_gap_without_spin_orbit_coupling_eV": 2.23, "spin_orbit_coupling_included": true, "bare_ionisation_energy_eV": 6.93, "bare_electron_affinity_eV": 3.62}, "fit": "1 cell of BaSrTi₂O₆(100) on 1 of AlInP₂(112), with [010] along [1-10], in 45.4 Å² and 106 atoms; the film is strained by +1.4% and +1.2% in the plane and −0.2% along its normal", "values": {"valence_offset_eV": -3.09, "conduction_offset_eV": -1.97, "work_of_separation_J_per_m2": 1.38, "shortest_distance_across_A": 1.81, "interface_dipole_eV": -2.0, "alignment": "staggered (type II), with the lower conduction edge in BaSrTi₂O₆ and the higher valence edge in AlInP₂"}, "standard_errors": {"valence_offset_eV": 0.2, "conduction_offset_eV": 0.2, "interface_dipole_eV": 0.2}, "definitions": {"valence_offset_eV": "The film's valence edge less the substrate's.", "conduction_offset_eV": "The film's conduction edge less the substrate's.", "work_of_separation_J_per_m2": "The energy to part the interface into two relaxed slabs, with the film still strained.", "shortest_distance_across_A": "The shortest distance between an atom of the substrate and one of the film.", "interface_dipole_eV": "How far joining raises the film's levels against the substrate's, from where a common vacuum level puts them.", "standard_errors": "Rough allowances for tied endings, a field in a slab, charge in r²SCAN's bands or a semimetal's gap on the k-mesh. They aren't statistical, and leave out the method's own error."}, "search": ["the learned potential PET-MAD, with D3's dispersion, relaxed 32 placings, and has a work of separation of 1.47 J/m² for this one", "AlInP₂ ends, before relaxing and in one cell of its face, in AlInP₂, AlInP₂ at 2.1 Å", "BaSrTi₂O₆ ends, before relaxing and in one cell of its face, in O₂, BaSrTi₂O₂ at 1.4 Å, O₄ at 2.8 Å (the cut goes through a plane of O₄, and leaves it partly filled, with O₂)", "AlInP₂'s indices are on its ordered cell's axes, and its (112) is the (110) face of its parent zincblende", "BaSrTi₂O₆'s indices are on its ordered cell's axes, and its (100) is the (110) face of its parent perovskite"], "other_endings": [], "bonding": "shortest distance across 1.81 Å (O–Al, the film's atom first); contacts within 1.17 times their covalent radii and 0.7 Å of both atoms' shortest: O–Al 2.2 per nm² at 1.81 Å, O–In 2.2 per nm² at 2.22 Å, Sr–P 2.2 per nm² at 3.11 Å, Ba–P 2.2 per nm² at 3.16 Å", "structure": {"cell_A": [[5.656, 0.0, 0.0], [0.0, 8.022, 0.0], [0.0, 0.0, 50.4]], "symbols": "P In Al P P In Al P P In Al P P In Al P P In Al P P In Al P P In Al P P In Al P P In Al P O O Ba Sr Ti Ti O O O O O O Ba Sr Ti Ti O O O O O O Ba Sr Ti Ti O O O O O O Ba Sr Ti Ti O O O O O O Ba Sr Ti Ti O O O O O O Ba Sr Ti Ti O O O O O O Ba Sr Ti Ti O O O O", "substrate_atoms": 36, "positions_from_the_learned_potential_A": [[4.18, 5.84, 6.72], [5.26, 7.99, 7.4], [5.23, 3.91, 7.44], [3.98, 2.04, 6.88], [1.39, 3.85, 8.92], [2.83, 5.94, 8.89], [2.82, 1.95, 8.94], [1.42, 0.02, 9.11], [4.22, 1.86, 10.9], [5.63, 3.96, 11.04], [5.64, 7.96, 11.03], [4.2, 6.05, 11.06], [1.41, 7.88, 12.92], [2.83, 1.95, 13.01], [2.83, 5.96, 13.01], [1.41, 4.05, 13.1], [4.24, 5.88, 14.92], [5.66, 7.98, 15.01], [-0.0, 3.97, 15.01], [4.24, 2.05, 15.1], [1.41, 3.89, 16.93], [2.83, 5.98, 17.02], [2.83, 1.97, 17.02], [1.41, 0.06, 17.11], [4.23, 1.88, 18.91], [5.65, 3.98, 19.05], [5.65, 7.99, 19.02], [4.24, 6.08, 19.11], [1.45, 7.91, 20.89], [2.84, 2.01, 21.06], [2.84, 5.98, 21.07], [1.42, 4.1, 21.12], [4.05, 5.88, 23.07], [5.5, 7.94, 22.82], [5.58, 4.05, 22.99], [4.27, 2.09, 23.09], [3.77, 7.8, 43.68], [1.27, 4.01, 43.68], [2.54, 1.9, 42.74], [2.49, 5.91, 42.52], [5.63, 3.88, 42.51], [5.08, 7.86, 42.53], [5.34, 1.93, 42.6], [5.41, 5.95, 42.53], [1.0, 3.85, 41.03], [3.75, 3.98, 41.35], [4.06, 7.97, 41.04], [1.3, 7.95, 41.32], [5.35, 5.88, 39.78], [5.39, 1.83, 39.8], [2.48, 7.84, 39.82], [2.6, 3.8, 39.82], [2.52, 5.98, 39.81], [2.57, 1.96, 39.82], [3.96, 7.95, 38.43], [1.12, 7.96, 38.43], [1.13, 3.94, 38.42], [3.95, 3.94, 38.42], [2.55, 1.86, 37.03], [2.55, 5.84, 37.03], [5.38, 3.81, 37.03], [5.38, 7.82, 37.03], [5.37, 1.97, 37.03], [5.37, 5.98, 37.03], [1.14, 3.94, 35.65], [3.95, 3.95, 35.65], [3.96, 7.95, 35.63], [1.12, 7.96, 35.63], [5.37, 5.87, 34.25], [5.37, 1.83, 34.25], [2.55, 7.82, 34.25], [2.55, 3.81, 34.25], [2.54, 5.98, 34.25], [2.55, 1.97, 34.25], [3.96, 7.95, 32.86], [1.12, 7.96, 32.86], [1.13, 3.94, 32.85], [3.95, 3.94, 32.85], [2.55, 1.86, 31.47], [2.55, 5.84, 31.47], [5.38, 3.81, 31.47], [5.38, 7.82, 31.47], [5.37, 1.97, 31.47], [5.37, 5.98, 31.47], [1.13, 3.92, 30.08], [3.96, 3.91, 30.0], [3.97, 7.97, 29.98], [1.11, 7.97, 30.1], [5.35, 5.88, 28.76], [5.41, 1.84, 28.79], [2.56, 7.82, 28.67], [2.56, 3.81, 28.68], [2.49, 5.98, 28.74], [2.54, 1.98, 28.63], [3.63, 7.89, 27.08], [0.93, 7.98, 27.46], [0.99, 3.92, 27.38], [3.67, 4.05, 27.08], [2.4, 1.89, 25.69], [2.35, 5.89, 25.75], [5.36, 3.81, 26.12], [5.4, 7.8, 26.11], [5.2, 1.98, 26.17], [5.28, 5.98, 26.1], [0.77, 4.02, 24.58], [0.92, 7.92, 24.72]], "relaxed_positions_A": [[4.18, 5.84, 6.72], [5.26, 7.99, 7.4], [5.23, 3.91, 7.44], [3.98, 2.04, 6.88], [1.39, 3.85, 8.92], [2.83, 5.94, 8.89], [2.82, 1.95, 8.94], [1.42, 0.02, 9.11], [4.22, 1.86, 10.9], [5.63, 3.96, 11.04], [5.64, 7.96, 11.03], [4.2, 6.05, 11.06], [1.41, 7.88, 12.92], [2.83, 1.95, 13.01], [2.83, 5.96, 13.01], [1.41, 4.05, 13.1], [4.24, 5.88, 14.92], [5.66, 7.98, 15.01], [0.0, 3.97, 15.01], [4.24, 2.05, 15.1], [1.41, 3.89, 16.93], [2.83, 5.98, 17.02], [2.83, 1.97, 17.02], [1.41, 0.06, 17.11], [4.23, 1.88, 18.94], [5.65, 3.98, 19.03], [5.66, 8.0, 19.02], [4.24, 6.08, 19.12], [1.45, 7.91, 20.92], [2.84, 2.02, 21.07], [2.86, 5.99, 21.07], [1.42, 4.11, 21.12], [4.05, 5.88, 23.11], [5.48, 7.95, 22.82], [5.61, 4.06, 22.99], [4.27, 2.12, 23.13], [3.76, 7.8, 43.66], [1.25, 4.0, 43.66], [2.53, 1.89, 42.72], [2.47, 5.9, 42.5], [5.61, 3.88, 42.49], [5.07, 7.85, 42.51], [5.33, 1.93, 42.58], [5.39, 5.94, 42.51], [0.99, 3.85, 41.01], [3.74, 3.97, 41.33], [4.05, 7.96, 41.02], [1.29, 7.95, 41.3], [5.34, 5.87, 39.76], [5.37, 1.83, 39.78], [2.47, 7.84, 39.79], [2.59, 3.8, 39.8], [2.51, 5.97, 39.79], [2.56, 1.95, 39.8], [3.95, 7.95, 38.4], [1.11, 7.95, 38.4], [1.12, 3.94, 38.39], [3.94, 3.94, 38.39], [2.53, 1.86, 37.01], [2.53, 5.84, 37.01], [5.36, 3.81, 37.01], [5.36, 7.82, 37.01], [5.36, 1.97, 37.01], [5.36, 5.98, 37.01], [1.12, 3.94, 35.62], [3.94, 3.94, 35.62], [3.95, 7.95, 35.61], [1.11, 7.95, 35.61], [5.36, 5.87, 34.23], [5.36, 1.83, 34.23], [2.53, 7.82, 34.23], [2.53, 3.81, 34.23], [2.53, 5.98, 34.23], [2.53, 1.97, 34.23], [3.95, 7.95, 32.84], [1.11, 7.95, 32.84], [1.12, 3.94, 32.83], [3.94, 3.94, 32.83], [2.53, 1.86, 31.45], [2.53, 5.84, 31.45], [5.36, 3.81, 31.45], [5.36, 7.82, 31.45], [5.36, 1.97, 31.45], [5.36, 5.98, 31.45], [1.1, 3.92, 30.08], [3.94, 3.92, 30.01], [3.95, 7.97, 29.99], [1.09, 7.97, 30.11], [5.33, 5.88, 28.74], [5.39, 1.84, 28.76], [2.55, 7.81, 28.65], [2.55, 3.81, 28.66], [2.47, 5.97, 28.75], [2.53, 1.97, 28.64], [3.62, 7.88, 27.09], [0.92, 7.98, 27.47], [0.98, 3.91, 27.38], [3.67, 4.04, 27.09], [2.39, 1.88, 25.66], [2.33, 5.87, 25.71], [5.36, 3.81, 26.1], [5.41, 7.8, 26.09], [5.21, 1.97, 26.19], [5.29, 5.97, 26.12], [0.8, 4.02, 24.59], [0.96, 7.9, 24.73]], "largest_force_eV_per_A": 0.02}, "notes_on_the_results": {"warnings": ["BaSrTi₂O₆'s bare levels, and so the dipole, are those of its partly filled plane, and may be far from a real surface's. So may the line-up, where the crystals hardly bond.", "In r²SCAN's narrower gaps the two crystals' bands overlap, so charge that passes between them may make the offsets too small.", "The joined cell has rearranged, moving an atom of O in BaSrTi₂O₆ by 2.5 Å, and another search could end elsewhere."]}, "run_times": ["structure search with the learned potential PET-MAD and D3 (106 atoms): 338 s on 16 vCPUs (AMD EPYC).", "r²SCAN+rVV10 potentials and edges of a bulk crystal in our DFT code, 2 runs (4 to 10 atoms): 5 to 10 s each on 16 vCPUs (AMD EPYC).", "HSE06 band edges of a bulk crystal in our DFT code, 2 runs (4 to 10 atoms): 7 to 11 s each on 16 vCPUs (AMD EPYC).", "r²SCAN+rVV10 relaxation of a slab in our DFT code, 3 runs (36 to 106 atoms): 55 to 228 s each on 16 vCPUs (AMD EPYC, Intel Xeon).", "r²SCAN+rVV10 single point of a slab in our DFT code, 3 runs (36 to 106 atoms): 16 to 147 s each on 16 vCPUs (AMD EPYC)."]}